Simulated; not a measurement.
{"series": "Pairs of Al on a site of Zr with a defect on a site of Zr in polar Hf0.5Zr0.5O2 with its cations ordered, at the charge -2", "what_changes": "the partner", "about": "These values are gathered from the members' own records, and the series may have further members that aren't given here. A pair of members is compared in the methods that have both. The methods disagree on it if two put it in opposite orders, each by more than any stated margin, and it's otherwise too close to tell if one is within that margin. Signs are counted likewise. A percentage is null where the mean size is within the margin. Agreement between methods doesn't show that they're right.", "quantities": [{"quantity": "the relaxation volume with the Fermi level tied to the valence band's edge, in Å³", "methods_and_checks": ["Plane-wave PAW DFT, from supercells' stresses, with each method on its own lattice. Against measurements, and as a share of their mean size, HSE06 missed the volumes of 12 dopants in Si, Ge, GaAs and diamond by 20% on average, the pressure shifts of 16 levels in Si, Ge, GaAs and InP by 19%, and the traceless dipoles of 6 defects in Si and diamond by 26%, with every clear sign right. Most of those levels' shifts are largely the band's own. No other host was checked, and so no oxide or nitride."], "members": [{"member": "La on a site of Zr", "HSE06": 9.4, "DD-r²SCAN": 9.1, "r²SCAN": 9.0}, {"member": "Y on a site of Zr", "note": "In the search this pair lay above its separated parts at every Fermi level, so it isn't bound, and would last only while they can't move.", "HSE06": 4.5, "DD-r²SCAN": 4.3, "r²SCAN": 4.2}], "agreement": {"margin": 0.7, "all methods": {"on_each_member's_sign": {"agree": 2, "disagree": 0}, "on_each_pair's_order": {"agree": 1, "disagree": 0}}, "DD-r²SCAN against HSE06": {"on_each_member's_sign": {"agree": 2, "disagree": 0}, "on_each_pair's_order": {"agree": 1, "disagree": 0}, "mean_difference": -0.25, "mean_absolute_difference_as_percent_of_the_mean_size": 3.6, "mean_absolute_difference_in_changes_between_members_as_percent_of_their_mean_size": 2.0}, "r²SCAN against HSE06": {"on_each_member's_sign": {"agree": 2, "disagree": 0}, "on_each_pair's_order": {"agree": 1, "disagree": 0}, "mean_difference": -0.35, "mean_absolute_difference_as_percent_of_the_mean_size": 5.0, "mean_absolute_difference_in_changes_between_members_as_percent_of_their_mean_size": 2.0}}}]}